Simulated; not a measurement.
{"property": "segregation of a dopant, solute or vacancy to a planar fault", "host": "ZnTe", "host_structure": "zinc-blende", "fault": "intrinsic stacking fault on (1 1 1)", "guest": "Cl on a site of Te, at a charge of +1", "series": ["Guests on sites of Te at the intrinsic stacking fault on (1 1 1) in zinc-blende ZnTe"], "definition": "A segregation energy is that of the cell with the guest at a site, less that with it at the reference, 13.7 Å from the fault's middle. A negative one means that the fault binds the guest. The cell has a uniform background of opposite charge, and no free carriers. The record is for this charge alone, which needn't be the stable one. The fault is polar: in r²SCAN an electron's potential energy steps by −0.018 eV across it, as the height rises towards the cation face. So a positive guest lies 0.018 eV higher anywhere above the fault, until free carriers screen the step. Its energies are shifted to count from the crystal on the other side, with the repeated cell's own field taken out. Every method takes r²SCAN's step, so they agree more than they otherwise would.", "method": "r²SCAN, with plane waves and PAW, in a fixed periodic cell of 192 sites, in which the faults lie 28 Å apart and the guest 15.0 Å from its images. The learned potential PET-MAD, which knows no charge, relaxed 20 starts, with the guest or its neighbours pushed off each site. r²SCAN relaxed every atom, from each ideal site, and from six pushes of the guest or a neighbour, shaken and without symmetry. The plane waves faded out smoothly about a cutoff of 360 eV, with Gaussian smearing of 0.01 eV, and energies are taken to zero width. The k-mesh was 2×2×1, shifted off Γ. The DFT code's search for lower electronic states ran on each final structure, and included magnetic ones. HSE06 and PBEsol repeated the main sites as single points on r²SCAN's structures, at 390 and 390 eV. The structures were scaled by 0.992 for PBEsol, which brings the pure host to that functional's own volume. There is no spin–orbit coupling, and no vibration or temperature. Neighbours are listed out to 3.23 Å, or to 1.22 times the nearest one's distance if that is more.", "known_errors": "No segregation energy has been checked against a measurement. Wider or longer cells moved ten guests' energies by 0.003 eV (3%) on average, and at most by 0.019. A search with about three times the starts, and harder shakes, changed one of 32 cases drawn at random by over 0.01 eV: an interstitial H, by 0.08. None of those guests had a lone pair.", "segregation_energy_on_the_site_nearest_the_fault's_middle_eV": {"r2SCAN": -0.01, "HSE06": -0.006, "PBEsol": -0.008}, "agreement": "Every method is within 0.01 of zero.", "sites": [{"height_ang": -0.45, "segregation_energy_eV": {"r2SCAN": -0.01, "HSE06": -0.006, "PBEsol": -0.008}, "r2SCAN": {"without_the_guest": {"stacking": "hexagonal", "neighbours_ang": "3 Zn at 2.651, 1 Zn at 2.656", "bader_charge_e": -0.61}, "neighbours_ang": "2 Zn at 2.591, 1 Zn at 2.632", "move_off_the_site_ang": 0.27, "bader_charge_e": -0.69, "gap_on_a_mesh_that_misses_the_band_edges_eV": 2.18}}, {"height_ang": 3.1, "segregation_energy_eV": {"r2SCAN": 0.001, "HSE06": 0.002, "PBEsol": 0.002}, "r2SCAN": {"without_the_guest": {"stacking": "hexagonal", "neighbours_ang": "3 Zn at 2.649, 1 Zn at 2.655", "bader_charge_e": -0.61}, "neighbours_ang": "2 Zn at 2.600, 1 Zn at 2.607", "move_off_the_site_ang": 0.27, "bader_charge_e": -0.68, "gap_on_a_mesh_that_misses_the_band_edges_eV": 2.19}}, {"height_ang": -3.99, "segregation_energy_eV": {"r2SCAN": 0.002}, "r2SCAN": {"without_the_guest": {"stacking": "cubic", "neighbours_ang": "4 Zn at 2.648", "bader_charge_e": -0.61}, "neighbours_ang": "2 Zn at 2.599, 1 Zn at 2.626", "move_off_the_site_ang": 0.24, "bader_charge_e": -0.69, "gap_on_a_mesh_that_misses_the_band_edges_eV": 2.16}}, {"height_ang": -11.05, "segregation_energy_eV": {"r2SCAN": 0.0}, "r2SCAN": {"without_the_guest": {"stacking": "cubic", "neighbours_ang": "4 Zn at 2.648", "bader_charge_e": -0.61}, "neighbours_ang": "2 Zn at 2.604, 1 Zn at 2.617", "move_off_the_site_ang": 0.24, "bader_charge_e": -0.69, "gap_on_a_mesh_that_misses_the_band_edges_eV": 2.16}}, {"height_ang": 13.69, "role": "the reference", "stands_at_eV": 0.018, "r2SCAN": {"without_the_guest": {"stacking": "cubic", "neighbours_ang": "4 Zn at 2.648", "bader_charge_e": -0.61}, "neighbours_ang": "2 Zn at 2.604, 1 Zn at 2.614", "move_off_the_site_ang": 0.24, "bader_charge_e": -0.69, "gap_on_a_mesh_that_misses_the_band_edges_eV": 2.15}}], "clean_fault_r2SCAN": {"energy_mJ_per_m2": 22.3, "expansion_along_the_normal_ang": 0.034, "volume_for_each_site_ang3": 28.61}, "perfect_crystal_r2SCAN": {"space_group": "F-43m (216)", "unstrained_cell_to_which_the_indices_refer": {"a_ang": 6.114, "b_ang": 6.114, "c_ang": 6.114, "alpha": 90.0, "beta": 90.0, "gamma": 90.0}, "bulk_modulus_at_fixed_shape_and_sites_GPa": 50, "unstrained_gap_eV": 1.8}, "structures_r2SCAN": {"about": "The atoms are those nearest the guest, in Å from it, with z along the fault's normal.", "cell_ang": [[12.97, -7.488, 0.0], [0.0, 14.977, 0.0], [0.0, 0.0, 28.275]], "at_a_height_of_-0.45_ang": ["Cl 0.000 0.000 0.000", "Zn -1.993 1.357 0.946", "Zn 0.179 -2.405 0.947", "Zn 0.171 0.099 -2.625", "Zn 2.785 1.608 1.124", "Te -1.968 -3.609 0.054", "Te -4.109 0.100 0.054", "Te 0.215 -2.386 -3.442", "Te -1.959 1.379 -3.442", "Te -1.898 3.838 0.064", "Te 2.375 -3.563 0.064", "Te 0.230 -2.340 3.581", "Te -1.912 1.369 3.581", "Te 2.352 1.358 -3.407", "Zn 0.212 0.122 4.521", "Te 2.374 3.919 0.056", "Te 4.581 0.096 0.056", "Te 2.401 1.386 3.666", "Zn -4.126 -2.382 0.984", "Zn -1.968 -3.632 -2.604", "Zn -4.129 0.112 -2.604"], "at_the_reference": ["Cl 0.000 0.000 0.000", "Zn -0.158 2.420 0.950", "Zn 2.016 -1.347 0.950", "Zn -0.150 -0.087 -2.608", "Zn -2.731 -1.577 1.112", "Te 1.987 3.621 0.057", "Te 4.130 -0.090 0.057", "Te 1.994 1.151 -3.442", "Te -0.200 2.341 3.574", "Te 1.927 -1.343 3.574", "Te -0.188 -2.589 -3.409", "Te 1.934 -3.824 0.065", "Te -2.336 1.131 -3.409", "Te -2.344 3.586 0.065", "Te -2.355 -1.360 3.648", "Te -2.349 -3.897 0.056", "Te -4.550 -0.086 0.056", "Zn 4.147 2.394 0.976"]}, "run_times": ["r²SCAN relaxation of the perfect crystal, in the DFT code (2 atoms): 9 s on 8 vCPUs (AMD EPYC).", "r²SCAN relaxation of a fault, with single points of it and of the perfect crystal, in the DFT code, 2 runs (16 to 28 atoms): 59 to 115 s each on 16 vCPUs (AMD EPYC).", "a search of a guest's sites and forms on the learned potential PET-MAD (192 atoms): 76 s on 16 vCPUs (Intel Xeon).", "r²SCAN runs of the wide cell without a guest, in the DFT code, 2 runs (192 atoms): 49 to 347 s each on 16 vCPUs (Intel Xeon).", "r²SCAN relaxation and single point of a guest at one site, in the DFT code, 35 runs (192 atoms): 494 to 2,410 s each on 16 vCPUs (AMD EPYC, Intel Xeon).", "HSE06 single points on r²SCAN's structures, in the DFT code (192 atoms): 108 s on one H100.", "PBEsol search for the perfect crystal's volume, in the DFT code (2 atoms): 5 s on 8 vCPUs (AMD EPYC).", "PBEsol single points on r²SCAN's structures, in the DFT code, 3 runs (192 atoms): 325 to 1,986 s each on 16 vCPUs (Intel Xeon, Intel Xeon 6975P-C)."]}